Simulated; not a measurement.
{"material": "P6₃/mmc Ru(10-11) on R3c BaB₂O₄(11-20)", "family": "metals on semiconductors and insulators", "design": {"substrate": "BaB2O4", "film": "Ru", "fit": 1}, "method": "One abrupt interface between two stoichiometric slabs in vacuum, at 0 K, with the film strained to the substrate. Indices are on the axes of each space group's standard setting. Each crystal was relaxed beforehand in r²SCAN+rVV10 in VASP. The learned potential PET-MAD ranked its faces and endings, and with D3 chose the arrangement, and but for magnetic metals and some other magnets set the film's thinning and inner displacements and each slab's far face, which DFT holds as they are. r²SCAN+rVV10 in our DFT code (PAW, 480 eV, dipole correction) relaxed up to 6 Å on each side of the interface, and the same atoms of each slab alone, for up to three pairs of endings. The values are those of the pair with the highest work of separation less the cost of its two cuts, which is the potential's less what the bare slabs gain in DFT. Band edges are those of the unstrained bulk crystals in HSE06, plus any spin–orbit shift from r²SCAN in VASP, lined up by the atoms' potentials in each slab's middle, and followed to the interface along any field there.", "check_against_measurements": {"summary": "The barriers were compared with published measurements on 249 pairs, whatever face was measured and with a pair's two barriers related by its measured gap, and were 0.45 eV off for electrons and 0.53 for holes (root mean square), with the largest misses on wide gaps. Their differences between two substrates under one metal beat predicting none, though for electrons only narrowly without the gaps of over 5 eV, but those between two metals on one substrate didn't: they were 0.44 eV off against 0.38, though 70% of those measured at 0.2 eV or more had the right sign. The works were compared with those of 62 pairs, mostly from liquid drops on ceramics or glass and then raised by 28% (the median by which the solid metals' calculated surface energies exceed their liquids' measured surface tensions), and were 0.76 J/m² too high on average, most of all on nitrides, SiC and diamond, and their differences were worse than predicting none (1.04 against 0.54 J/m²). The dipole is unchecked. Where two metals' barriers were calculated to differ by 0.65 eV or more, the measured difference was typically a third of that, so a ranking of metals is the calculation's, and may not hold in real contacts. The 25 electron barriers that were calculated at 0.6 eV or less, with 1.5 eV or more for holes, were 0.5 eV too low on average. About a fifth of the library was added after this comparison: most of its magnets, ordered alloys and semimetals, every crystal of over 24 atoms, and those with Pr, Nd or a noble gas. Eleven electron barriers with those metals, seven of them Cr's, were then 0.77 eV off, or 0.43 without Cr on BN, which was 2.2 eV too low. Three more were stopped unfinished.", "properties": {"electron barrier": {"bar": "missed, with an error in a change of substrate of 0.63 eV, against a bar of 0.40 and 1.31 for predicting no change", "least_change_taken_as_resolved": "0.65 eV"}, "hole barrier": {"bar": "missed, with an error in a change of substrate of 0.80 eV, against a bar of 0.40 and 1.71 for predicting no change", "least_change_taken_as_resolved": "0.8 eV"}}, "failed": {"a barrier's change between two metals on one substrate": "an error of 0.44 eV, against a bar of 0.40 and 0.38 for predicting no change", "work of separation": "an error in a change of 1.04 J/m², against a bar of 0.45 and 0.54 for predicting no change"}}, "known_limit": "Against measurements of liquid metals on crystals with a gap, this method's works of separation did worse than predicting no change. They are those of ideal, clean faces, and can be many times the measured ones, above all on diamond, SiC and nitrides.", "warnings": ["Only those faces of BaB₂O₄ that have small cells were tried, so it may have one of lower energy.", "Nothing tests how far the two crystals would react in time, or whether this interface could be grown. Other faces, endings or oxygen contents can give very different values."], "substrate": {"formula": "BaB2O4", "space_group": "R3c", "lattice_lengths_A": [12.534, 12.534, 12.445], "face": "(11-20)", "cells_in_the_ending": 1, "outer_planes_before_relaxing": "O₂, Ba₂O at 0.5 Å, BaO at 0.9 Å, B₂O₂ at 1.3 Å", "on_the_relaxed_bare_face": "each element's outermost atom lies at a depth of 0.0 Å for O, 0.4 Å for Ba and 1.2 Å for B", "hse06_gap_eV": 6.72, "r2scan_rvv10_gap_without_spin_orbit_coupling_eV": 5.47, "spin_orbit_coupling_included": true, "bare_ionisation_energy_eV": 6.59, "bare_electron_affinity_eV": -0.13}, "film": {"formula": "Ru", "space_group": "P6_3/mmc", "lattice_lengths_A": [2.699, 2.699, 4.267], "face": "(10-11)", "cells_in_the_ending": 1, "outer_planes_before_relaxing": "Ru, Ru at 0.3 Å, Ru at 2.1 Å, Ru at 2.4 Å", "note": "The lattice lengths are the unstrained crystal's, and the bare levels the strained film's.", "bare_work_function_eV": 5.07}, "fit": "7 cells of Ru(10-11) on 1 of BaB₂O₄(11-20), with [4-51-3] along [1-10-1], in 90.1 Å² and 210 atoms; the film is strained by +3.0% and −4.9% in the plane and +0.9% along its normal", "values": {"electron_barrier_eV": 3.04, "hole_barrier_eV": 3.69, "work_of_separation_J_per_m2": 0.9, "shortest_distance_across_A": 2.07, "interface_dipole_eV": 2.16}, "standard_errors": {}, "definitions": {"electron_barrier_eV": "The substrate's conduction edge less the Fermi level.", "hole_barrier_eV": "The Fermi level less the substrate's valence edge.", "work_of_separation_J_per_m2": "The energy to part the interface into two relaxed slabs, with the film still strained.", "shortest_distance_across_A": "The shortest distance between an atom of the substrate and one of the film.", "interface_dipole_eV": "How far joining raises the film's levels against the substrate's, from where a common vacuum level puts them."}, "search": ["the learned potential PET-MAD, with D3's dispersion, relaxed 32 placings, and has a work of separation of 0.97 J/m² for this one", "BaB₂O₄ ends, before relaxing and in one cell of its face, in O₂, Ba₂O at 0.5 Å, BaO at 0.9 Å, B₂O₂ at 1.3 Å", "Ru ends, before relaxing and in one cell of its face, in Ru, Ru at 0.3 Å, Ru at 2.1 Å, Ru at 2.4 Å"], "other_endings": [], "bonding": "shortest distance across 2.07 Å (Ru–O, the film's atom first); contacts within 1.17 times their covalent radii and 0.7 Å of both atoms' shortest: Ru–O 2.2 per nm² at 2.07–2.08 Å, Ru–Ba 7.8 per nm² at 2.98–3.65 Å", "structure": {"cell_A": [[8.341, 0.0, 0.0], [-2.151, 10.797, 0.0], [0.0, 0.0, 44.8]], "symbols": "O O Ba Ba O O Ba B B O O B O O B O B O O B O O B O O B O B O O B O O B B Ba O O Ba Ba O O O O Ba Ba O O Ba B B O O B O O B O B O O B O O B O O B O B O O B O O B B Ba O O Ba Ba O O O O Ba Ba O O Ba B B O O B O O B O B O O B O O B O O B O B O O B O O B B Ba O O Ba Ba O O Ru Ru Ru Ru Ru Ru Ru Ru Ru Ru Ru Ru Ru Ru Ru Ru Ru Ru Ru Ru Ru Ru Ru Ru Ru Ru Ru Ru Ru Ru Ru Ru Ru Ru Ru Ru Ru Ru Ru Ru Ru Ru Ru Ru Ru Ru Ru Ru Ru Ru Ru Ru Ru Ru Ru Ru Ru Ru Ru Ru Ru Ru Ru Ru Ru Ru Ru Ru Ru Ru Ru Ru Ru Ru Ru Ru Ru Ru Ru Ru Ru Ru Ru Ru", "substrate_atoms": 126, "positions_from_the_learned_potential_A": [[5.58, 8.43, 7.28], [-0.62, 10.65, 7.67], [-0.64, 7.1, 7.71], [6.51, 3.11, 8.01], [5.52, 5.43, 7.98], [4.08, 2.24, 8.34], [1.86, 10.38, 8.32], [5.4, 8.79, 8.5], [1.13, 0.35, 8.8], [2.05, 3.55, 8.53], [3.41, 6.45, 8.59], [4.64, 5.87, 8.86], [0.0, 1.17, 9.03], [0.05, 4.83, 8.82], [3.18, 2.92, 9.04], [4.32, 9.53, 9.02], [1.16, 4.28, 9.3], [1.54, 7.83, 9.23], [6.33, 8.36, 9.52], [2.64, 7.14, 9.52], [1.93, 0.09, 9.97], [4.95, 5.73, 10.25], [-0.31, 1.73, 10.28], [3.33, 3.0, 10.45], [6.96, 2.5, 10.45], [4.14, 9.82, 10.39], [1.42, 4.38, 10.69], [6.25, 8.66, 10.87], [3.01, 10.38, 10.79], [3.11, 7.09, 10.87], [1.72, 0.65, 11.22], [0.56, 1.45, 11.33], [5.17, 9.48, 11.26], [4.25, 6.38, 11.28], [2.45, 3.67, 11.32], [-1.05, 5.35, 11.67], [-1.25, 8.18, 11.77], [2.49, 0.45, 12.26], [1.28, 8.72, 12.17], [4.97, 1.82, 12.22], [4.71, 6.33, 12.52], [2.63, 3.58, 12.63], [6.8, 3.58, 13.49], [0.54, 6.33, 13.6], [0.79, 1.94, 13.91], [5.42, 8.84, 13.96], [6.51, 0.51, 14.09], [2.94, 8.19, 14.42], [3.07, 5.41, 14.45], [6.62, 3.79, 14.78], [0.09, 6.5, 14.83], [0.98, 9.45, 14.84], [4.53, 1.53, 14.9], [5.76, 0.86, 15.11], [-1.1, 7.15, 15.15], [-1.13, 10.52, 15.27], [2.12, 8.76, 15.29], [5.51, 4.46, 15.32], [0.0, 9.97, 15.69], [2.61, 2.75, 15.71], [7.55, 3.3, 15.72], [3.71, 2.04, 15.92], [0.85, 6.03, 15.94], [6.09, 0.64, 16.45], [6.8, 7.43, 16.47], [2.3, 8.69, 16.67], [5.71, 8.14, 16.68], [5.25, 4.58, 16.7], [0.26, 9.86, 17.07], [7.37, 3.36, 17.11], [4.12, 5.12, 17.12], [4.14, 1.76, 17.24], [0.51, 6.26, 17.28], [-0.72, 6.93, 17.5], [6.23, 4.05, 17.55], [5.34, 1.1, 17.56], [1.37, 9.19, 17.61], [8.31, 0.01, 17.95], [-0.16, 2.79, 17.98], [1.27, 5.91, 18.3], [2.33, 3.44, 18.43], [3.88, 7.33, 18.48], [5.78, 0.93, 18.79], [1.55, 8.98, 18.9], [5.72, 8.98, 19.76], [1.61, 0.93, 19.87], [-0.33, 7.36, 20.11], [6.49, 3.43, 20.16], [5.46, 5.9, 20.31], [3.93, 2.86, 20.66], [4.15, 0.04, 20.62], [5.55, 9.16, 21.06], [1.18, 1.12, 21.1], [1.91, 4.07, 21.05], [3.45, 6.84, 21.12], [4.7, 6.23, 21.32], [-0.05, 1.72, 21.42], [-0.16, 5.16, 21.52], [3.11, 3.47, 21.48], [4.43, 9.81, 21.58], [1.0, 4.69, 21.9], [1.59, 8.12, 21.9], [6.46, 8.67, 22.02], [2.67, 7.4, 22.14], [1.94, 0.74, 22.25], [5.04, 6.02, 22.67], [7.91, 2.12, 22.72], [3.33, 3.54, 22.85], [6.8, 2.82, 22.91], [4.19, 9.94, 22.96], [1.36, 4.77, 23.27], [6.22, 8.67, 23.42], [3.06, 10.55, 23.32], [3.11, 7.18, 23.47], [1.59, 1.08, 23.6], [0.42, 1.8, 23.77], [5.11, 9.4, 23.84], [4.26, 6.45, 23.76], [2.47, 4.13, 23.79], [7.19, 5.3, 24.16], [-1.32, 8.01, 24.25], [2.41, 0.74, 24.59], [1.12, 9.01, 24.28], [4.79, 2.03, 24.38], [4.72, 6.1, 24.94], [2.81, 4.0, 25.04], [0.64, 4.96, 37.52], [1.01, 2.39, 37.27], [3.07, 1.98, 35.55], [1.36, 4.04, 35.27], [1.29, 2.11, 33.49], [-0.41, 4.18, 33.17], [1.6, 3.79, 31.44], [2.02, 1.23, 31.14], [-0.18, 3.93, 29.37], [2.31, 2.9, 29.03], [2.32, 0.95, 27.24], [0.5, 3.02, 27.1], [-1.48, 9.59, 37.52], [-1.1, 7.02, 37.27], [0.95, 6.61, 35.55], [-0.75, 8.67, 35.27], [-0.82, 6.74, 33.49], [5.82, 8.8, 33.17], [-0.51, 8.42, 31.44], [-0.1, 5.85, 31.14], [6.06, 8.55, 29.34], [0.19, 7.52, 29.07], [0.19, 5.56, 27.35], [-1.51, 7.67, 27.02], [6.9, 3.42, 37.52], [7.28, 0.85, 37.27], [0.99, 0.44, 35.55], [7.62, 2.5, 35.27], [7.56, 0.57, 33.49], [5.86, 2.63, 33.17], [7.87, 2.25, 31.45], [6.13, 10.47, 31.13], [6.1, 2.38, 29.39], [0.25, 1.37, 29.07], [-1.95, 10.21, 27.37], [6.84, 1.45, 27.13], [4.79, 8.04, 37.52], [5.17, 5.48, 37.27], [7.22, 5.06, 35.55], [5.51, 7.13, 35.27], [5.44, 5.2, 33.49], [3.74, 7.26, 33.17], [5.76, 6.87, 31.43], [6.17, 4.31, 31.13], [3.98, 7.01, 29.33], [6.44, 6.0, 29.0], [6.44, 4.0, 27.34], [4.71, 6.11, 26.98], [4.83, 1.87, 37.52], [3.05, 10.1, 37.27], [5.11, 9.69, 35.55], [5.55, 0.96, 35.27], [3.33, 9.83, 33.49], [3.78, 1.09, 33.17], [5.79, 0.7, 31.45], [4.06, 8.93, 31.14], [4.0, 0.83, 29.37], [4.36, 10.6, 29.09], [4.33, 8.67, 27.35], [2.64, 10.68, 27.13], [2.71, 6.5, 37.52], [3.09, 3.93, 37.27], [5.14, 3.52, 35.55], [3.44, 5.59, 35.27], [3.37, 3.66, 33.49], [1.67, 5.72, 33.17], [3.68, 5.33, 31.43], [4.09, 2.77, 31.13], [1.91, 5.46, 29.36], [4.37, 4.48, 29.02], [4.41, 2.45, 27.43], [2.63, 4.49, 27.0], [2.75, 0.33, 37.52], [0.98, 8.56, 37.27], [3.03, 8.15, 35.55], [1.32, 10.21, 35.27], [1.25, 8.28, 33.49], [-0.45, 10.35, 33.17], [1.56, 9.96, 31.46], [1.98, 7.4, 31.14], [-0.22, 10.12, 29.38], [2.29, 9.05, 29.1], [2.24, 7.1, 27.37], [0.53, 9.2, 27.17]], "relaxed_positions_A": [[5.58, 8.43, 7.28], [-0.62, 10.65, 7.67], [-0.64, 7.1, 7.71], [6.51, 3.11, 8.01], [5.52, 5.43, 7.98], [4.08, 2.24, 8.34], [1.86, 10.38, 8.32], [5.4, 8.79, 8.5], [1.13, 0.35, 8.8], [2.05, 3.55, 8.53], [3.41, 6.45, 8.59], [4.64, 5.87, 8.86], [0.0, 1.17, 9.03], [0.05, 4.83, 8.82], [3.18, 2.92, 9.04], [4.32, 9.53, 9.02], [1.16, 4.28, 9.3], [1.54, 7.83, 9.23], [6.33, 8.36, 9.52], [2.64, 7.14, 9.52], [1.93, 0.09, 9.97], [4.95, 5.73, 10.25], [-0.31, 1.73, 10.28], [3.33, 3.0, 10.45], [6.96, 2.5, 10.45], [4.14, 9.82, 10.39], [1.42, 4.38, 10.69], [6.25, 8.66, 10.87], [3.01, 10.38, 10.79], [3.11, 7.09, 10.87], [1.72, 0.65, 11.22], [0.56, 1.45, 11.33], [5.17, 9.48, 11.26], [4.25, 6.38, 11.28], [2.45, 3.67, 11.32], [-1.05, 5.35, 11.67], [-1.25, 8.18, 11.77], [2.49, 0.45, 12.26], [1.28, 8.72, 12.17], [4.97, 1.82, 12.22], [4.71, 6.33, 12.52], [2.63, 3.58, 12.63], [6.8, 3.58, 13.49], [0.54, 6.33, 13.6], [0.79, 1.94, 13.91], [5.42, 8.84, 13.96], [6.51, 0.51, 14.09], [2.94, 8.19, 14.42], [3.07, 5.41, 14.45], [6.62, 3.79, 14.78], [0.09, 6.5, 14.83], [0.98, 9.45, 14.84], [4.53, 1.53, 14.9], [5.76, 0.86, 15.11], [-1.1, 7.15, 15.15], [-1.13, 10.52, 15.27], [2.12, 8.76, 15.29], [5.51, 4.46, 15.32], [0.0, 9.97, 15.69], [2.61, 2.75, 15.71], [7.55, 3.3, 15.72], [3.71, 2.04, 15.92], [0.85, 6.03, 15.94], [6.09, 0.64, 16.45], [6.8, 7.43, 16.47], [2.3, 8.69, 16.67], [5.71, 8.14, 16.68], [5.25, 4.58, 16.7], [0.26, 9.86, 17.07], [7.37, 3.36, 17.11], [4.12, 5.12, 17.12], [4.14, 1.76, 17.24], [0.51, 6.26, 17.28], [-0.72, 6.93, 17.5], [6.23, 4.05, 17.55], [5.34, 1.1, 17.56], [1.37, 9.19, 17.61], [8.31, 0.01, 17.95], [-0.16, 2.79, 17.98], [1.27, 5.91, 18.3], [2.33, 3.44, 18.43], [3.88, 7.33, 18.48], [5.78, 0.93, 18.79], [1.55, 8.98, 18.9], [5.72, 8.98, 19.76], [1.61, 0.93, 19.87], [-0.33, 7.36, 20.16], [6.49, 3.43, 20.21], [5.45, 5.9, 20.3], [3.94, 2.86, 20.67], [4.15, 0.03, 20.67], [5.56, 9.19, 21.06], [1.17, 1.12, 21.11], [1.9, 4.01, 21.06], [3.42, 6.8, 21.12], [4.7, 6.23, 21.33], [-0.08, 1.68, 21.42], [-0.15, 5.15, 21.5], [3.12, 3.47, 21.5], [4.41, 9.78, 21.58], [1.0, 4.67, 21.91], [1.59, 8.13, 21.88], [6.52, 8.77, 21.99], [2.67, 7.4, 22.14], [1.96, 0.78, 22.24], [5.08, 6.1, 22.66], [7.9, 2.1, 22.73], [3.38, 3.62, 22.85], [6.79, 2.82, 22.9], [4.2, 9.93, 22.97], [1.35, 4.76, 23.27], [6.27, 8.7, 23.39], [3.08, 10.55, 23.34], [3.11, 7.19, 23.46], [1.6, 1.08, 23.59], [0.41, 1.77, 23.77], [5.14, 9.39, 23.83], [4.28, 6.49, 23.77], [2.47, 4.15, 23.81], [7.19, 5.33, 24.19], [-1.25, 8.0, 24.16], [2.43, 0.73, 24.56], [1.14, 9.01, 24.32], [4.77, 2.04, 24.4], [4.73, 6.14, 24.96], [2.77, 4.0, 25.07], [0.67, 4.93, 37.59], [1.05, 2.37, 37.33], [3.1, 1.95, 35.62], [1.39, 4.02, 35.33], [1.33, 2.09, 33.55], [-0.37, 4.15, 33.24], [1.61, 3.77, 31.5], [2.04, 1.2, 31.19], [-0.15, 3.9, 29.42], [2.33, 2.88, 29.08], [2.33, 0.92, 27.33], [0.52, 3.01, 27.17], [-1.44, 9.56, 37.59], [-1.07, 6.99, 37.33], [0.99, 6.58, 35.62], [-0.72, 8.65, 35.33], [-0.79, 6.72, 33.55], [5.85, 8.78, 33.24], [-0.51, 8.4, 31.52], [-0.07, 5.83, 31.19], [6.08, 8.52, 29.41], [0.23, 7.49, 29.13], [0.18, 5.55, 27.43], [-1.53, 7.68, 27.13], [6.93, 3.39, 37.59], [7.31, 0.82, 37.33], [1.03, 0.41, 35.62], [7.66, 2.48, 35.33], [7.59, 0.55, 33.55], [5.89, 2.61, 33.24], [7.88, 2.23, 31.52], [6.15, 10.45, 31.19], [6.11, 2.35, 29.44], [0.27, 1.34, 29.13], [-1.94, 10.21, 27.44], [6.82, 1.46, 27.2], [4.82, 8.02, 37.59], [5.2, 5.45, 37.33], [7.25, 5.04, 35.62], [5.54, 7.1, 35.33], [5.48, 5.17, 33.55], [3.78, 7.24, 33.24], [5.76, 6.85, 31.5], [6.19, 4.29, 31.19], [4.01, 6.98, 29.38], [6.47, 5.98, 29.08], [6.45, 4.0, 27.43], [4.74, 6.09, 27.04], [4.86, 1.85, 37.59], [3.09, 10.08, 37.33], [5.14, 9.67, 35.62], [5.58, 0.93, 35.33], [3.36, 9.8, 33.55], [3.82, 1.07, 33.24], [5.8, 0.68, 31.52], [4.08, 8.9, 31.2], [4.02, 0.81, 29.44], [4.39, 10.58, 29.14], [4.33, 8.66, 27.42], [2.62, 10.7, 27.2], [2.74, 6.48, 37.59], [3.12, 3.91, 37.33], [5.18, 3.5, 35.62], [3.47, 5.56, 35.33], [3.4, 3.63, 33.55], [1.7, 5.69, 33.24], [3.69, 5.31, 31.5], [4.11, 2.74, 31.19], [1.93, 5.45, 29.42], [4.38, 4.47, 29.08], [4.39, 2.47, 27.5], [2.63, 4.5, 27.07], [2.78, 0.31, 37.59], [1.01, 8.54, 37.33], [3.06, 8.12, 35.62], [1.35, 10.19, 35.33], [1.29, 8.26, 33.55], [-0.41, 10.32, 33.24], [1.58, 9.94, 31.52], [2.0, 7.38, 31.2], [-0.2, 10.08, 29.44], [2.32, 9.03, 29.15], [2.26, 7.09, 27.43], [0.53, 9.18, 27.24]], "largest_force_eV_per_A": 0.078}, "run_times": ["structure search with the learned potential PET-MAD and D3 (210 atoms): 1,784 s on 16 vCPUs (AMD EPYC).", "r²SCAN+rVV10 potentials and edges of a bulk crystal in our DFT code (42 atoms): 18 s on 16 vCPUs (AMD EPYC).", "HSE06 band edges of a bulk crystal in our DFT code (42 atoms): 25 s on 60 vCPUs (AMD EPYC).", "r²SCAN+rVV10 relaxation of a slab in our DFT code, 3 runs (84 to 210 atoms): 63 to 598 s each on 16 vCPUs (AMD EPYC).", "r²SCAN+rVV10 single point of a slab in our DFT code (210 atoms): 401 s on 60 vCPUs (AMD EPYC).", "r²SCAN+rVV10 single point of a slab in our DFT code, 2 runs (84 to 126 atoms): 152 to 170 s each on 16 vCPUs (AMD EPYC, Intel Xeon)."]}